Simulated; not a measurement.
{"series": "Pd clusters on bare TaC(100)", "what_changes": "the number of atoms", "about": "These values are gathered from the members' own records, and the series may have further members that aren't given here. A pair of members is compared in the methods that have both. The methods disagree on it if two put it in opposite orders, each by more than any stated margin, and it's otherwise too close to tell if one is within that margin. Signs are counted likewise. A percentage is null where the mean size is within the margin. Agreement between methods doesn't show that they're right.", "quantities": [{"quantity": "binding of the last atom, against a lone adatom, in eV", "methods_and_checks": ["Slab DFT in our DFT code, on the lowest flat and heaped clusters that a search with learned potentials and DFT found. Each semilocal method relaxed those, and any hybrid's or VASP's values are single points. A positive binding is a gain. One that breaks or much stretches a bond of the slab counts as reacted, and is used only where no other was found, or where most clusters react. A cluster is heaped if an atom sits on top of others, or stands over 1.2 Å above one and clearly further from the slab, so an upright one counts. Any other is called flat, and can be tilted, puckered or even three-dimensional. Either may be a saddle. This method missed our own marks against measurements. In r²SCAN+rVV10, dimers' binding on metals had a median error of 47% (0.09 eV; always guessing the measured median gives 34%), too strong in 6 of 14, with the right sign in 10 of 11 changes over 0.1 eV. Lone atoms' binding, nearly all on metals, had a median error of 26% (0.53 eV; always guessing the measured median gives 15%), too strong in 21 of 26, with the right sign in 48 of 62 changes over 0.1 eV. Whether the flat cluster of six is the lower gave the observed wetting in 50 of 59 pairs, and wrongly said 'wets' in 9 and 'does not wet' in 0, while guessing that metals alone are wetted gets 50. No nitride, silica or passivated face was among these. The search can miss a form's lowest cluster, and the slab, its mesh or a sheet's cell can be too small. A search of twice the effort from another seed, on 25 random pairs whose surface mostly stays intact, ended over 0.1 eV lower for 8 of 129 structures and as much higher for 1 (by at most 1.2 eV, or 11% of that one's binding against free atoms). It found 6 forms that the first hadn't, and missed 3. With a denser mesh (and a metal one layer thicker) or a wider sheet, the binding per atom of 12 clusters of four against free atoms moved by at most 0.09 eV (2%). Heaped less flat moved by at most 0.11 eV (10% of its mean size), but for one case whose new search missed the lowest heap, by 2.0 eV."], "members": [{"member": "2 atoms", "note": "Its own record lists doubts.", "r²SCAN+rVV10": 0.59, "RPBE": 0.41, "PBEsol": 0.62}, {"member": "3 atoms", "note": "Its own record lists doubts.", "r²SCAN+rVV10": 0.57, "RPBE": 0.39, "PBEsol": 0.57}, {"member": "4 atoms", "note": "Its own record lists doubts.", "r²SCAN+rVV10": 0.83, "RPBE": 0.59, "PBEsol": 0.86}, {"member": "5 atoms", "note": "Its own record lists doubts.", "r²SCAN+rVV10": 0.58, "RPBE": 0.54, "PBEsol": 0.53}, {"member": "6 atoms", "note": "Its own record lists doubts.", "r²SCAN+rVV10": 0.72, "RPBE": 0.35, "PBEsol": 0.78}], "agreement": {"margin": 0.05, "all methods": {"on_each_member's_sign": {"agree": 5, "disagree": 0}, "on_each_pair's_order": {"agree": 3, "disagree": 3, "too_close_to_tell": 4}}, "RPBE against r²SCAN+rVV10": {"on_each_member's_sign": {"agree": 5, "disagree": 0}, "on_each_pair's_order": {"agree": 3, "disagree": 2, "too_close_to_tell": 5}, "mean_difference": -0.202, "mean_absolute_difference_as_percent_of_the_mean_size": 30.7, "mean_absolute_difference_in_changes_between_members_as_percent_of_their_mean_size": 109.1}, "PBEsol against r²SCAN+rVV10": {"on_each_member's_sign": {"agree": 5, "disagree": 0}, "on_each_pair's_order": {"agree": 7, "disagree": 0, "too_close_to_tell": 3}, "mean_difference": 0.014, "mean_absolute_difference_as_percent_of_the_mean_size": 5.2, "mean_absolute_difference_in_changes_between_members_as_percent_of_their_mean_size": 37.9}}}, {"quantity": "energy per atom over the bulk metal, in eV", "methods_and_checks": ["Slab DFT in our DFT code, on the lowest flat and heaped clusters that a search with learned potentials and DFT found. Each semilocal method relaxed those, and any hybrid's or VASP's values are single points. A positive binding is a gain. One that breaks or much stretches a bond of the slab counts as reacted, and is used only where no other was found, or where most clusters react. A cluster is heaped if an atom sits on top of others, or stands over 1.2 Å above one and clearly further from the slab, so an upright one counts. Any other is called flat, and can be tilted, puckered or even three-dimensional. Either may be a saddle. This method missed our own marks against measurements. In r²SCAN+rVV10, dimers' binding on metals had a median error of 47% (0.09 eV; always guessing the measured median gives 34%), too strong in 6 of 14, with the right sign in 10 of 11 changes over 0.1 eV. Lone atoms' binding, nearly all on metals, had a median error of 26% (0.53 eV; always guessing the measured median gives 15%), too strong in 21 of 26, with the right sign in 48 of 62 changes over 0.1 eV. Whether the flat cluster of six is the lower gave the observed wetting in 50 of 59 pairs, and wrongly said 'wets' in 9 and 'does not wet' in 0, while guessing that metals alone are wetted gets 50. No nitride, silica or passivated face was among these. The search can miss a form's lowest cluster, and the slab, its mesh or a sheet's cell can be too small. A search of twice the effort from another seed, on 25 random pairs whose surface mostly stays intact, ended over 0.1 eV lower for 8 of 129 structures and as much higher for 1 (by at most 1.2 eV, or 11% of that one's binding against free atoms). It found 6 forms that the first hadn't, and missed 3. With a denser mesh (and a metal one layer thicker) or a wider sheet, the binding per atom of 12 clusters of four against free atoms moved by at most 0.09 eV (2%). Heaped less flat moved by at most 0.11 eV (10% of its mean size), but for one case whose new search missed the lowest heap, by 2.0 eV."], "members": [{"member": "2 atoms", "note": "Its own record lists doubts.", "r²SCAN+rVV10": 0.52, "RPBE": 0.25, "PBEsol": 0.42}, {"member": "3 atoms", "note": "Its own record lists doubts.", "r²SCAN+rVV10": 0.43, "RPBE": 0.19, "PBEsol": 0.33}, {"member": "4 atoms", "note": "Its own record lists doubts.", "r²SCAN+rVV10": 0.32, "RPBE": 0.11, "PBEsol": 0.22}, {"member": "5 atoms", "note": "Its own record lists doubts.", "r²SCAN+rVV10": 0.3, "RPBE": 0.07, "PBEsol": 0.21}, {"member": "6 atoms", "note": "Its own record lists doubts.", "r²SCAN+rVV10": 0.27, "RPBE": 0.08, "PBEsol": 0.17}], "agreement": {"margin": 0.04, "all methods": {"on_each_member's_sign": {"agree": 5, "disagree": 0}, "on_each_pair's_order": {"agree": 7, "disagree": 0, "too_close_to_tell": 3}}, "RPBE against r²SCAN+rVV10": {"on_each_member's_sign": {"agree": 5, "disagree": 0}, "on_each_pair's_order": {"agree": 7, "disagree": 0, "too_close_to_tell": 3}, "mean_difference": -0.228, "mean_absolute_difference_as_percent_of_the_mean_size": 62.0, "mean_absolute_difference_in_changes_between_members_as_percent_of_their_mean_size": 30.2}, "PBEsol against r²SCAN+rVV10": {"on_each_member's_sign": {"agree": 5, "disagree": 0}, "on_each_pair's_order": {"agree": 8, "disagree": 0, "too_close_to_tell": 2}, "mean_difference": -0.098, "mean_absolute_difference_as_percent_of_the_mean_size": 26.6, "mean_absolute_difference_in_changes_between_members_as_percent_of_their_mean_size": 3.2}}}, {"quantity": "heaped less flat, for the whole cluster (positive if flat is lower), in eV", "methods_and_checks": ["Slab DFT in our DFT code, on the lowest flat and heaped clusters that a search with learned potentials and DFT found. Each semilocal method relaxed those, and any hybrid's or VASP's values are single points. A positive binding is a gain. One that breaks or much stretches a bond of the slab counts as reacted, and is used only where no other was found, or where most clusters react. A cluster is heaped if an atom sits on top of others, or stands over 1.2 Å above one and clearly further from the slab, so an upright one counts. Any other is called flat, and can be tilted, puckered or even three-dimensional. Either may be a saddle. This method missed our own marks against measurements. In r²SCAN+rVV10, dimers' binding on metals had a median error of 47% (0.09 eV; always guessing the measured median gives 34%), too strong in 6 of 14, with the right sign in 10 of 11 changes over 0.1 eV. Lone atoms' binding, nearly all on metals, had a median error of 26% (0.53 eV; always guessing the measured median gives 15%), too strong in 21 of 26, with the right sign in 48 of 62 changes over 0.1 eV. Whether the flat cluster of six is the lower gave the observed wetting in 50 of 59 pairs, and wrongly said 'wets' in 9 and 'does not wet' in 0, while guessing that metals alone are wetted gets 50. No nitride, silica or passivated face was among these. The search can miss a form's lowest cluster, and the slab, its mesh or a sheet's cell can be too small. A search of twice the effort from another seed, on 25 random pairs whose surface mostly stays intact, ended over 0.1 eV lower for 8 of 129 structures and as much higher for 1 (by at most 1.2 eV, or 11% of that one's binding against free atoms). It found 6 forms that the first hadn't, and missed 3. With a denser mesh (and a metal one layer thicker) or a wider sheet, the binding per atom of 12 clusters of four against free atoms moved by at most 0.09 eV (2%). Heaped less flat moved by at most 0.11 eV (10% of its mean size), but for one case whose new search missed the lowest heap, by 2.0 eV."], "members": [{"member": "4 atoms", "note": "Its own record lists doubts.", "r²SCAN+rVV10": 0.62, "RPBE": 0.34, "PBEsol": 0.7}, {"member": "5 atoms", "note": "Its own record lists doubts.", "r²SCAN+rVV10": -0.06, "RPBE": -0.2, "PBEsol": -0.02}, {"member": "6 atoms", "note": "Its own record lists doubts.", "r²SCAN+rVV10": 0.21, "RPBE": 0.03, "PBEsol": 0.28}], "agreement": {"margin": 0.05, "all methods": {"on_each_member's_sign": {"agree": 1, "disagree": 0, "too_close_to_tell": 2}, "on_each_pair's_order": {"agree": 3, "disagree": 0}}, "RPBE against r²SCAN+rVV10": {"on_each_member's_sign": {"agree": 2, "disagree": 0, "too_close_to_tell": 1}, "on_each_pair's_order": {"agree": 3, "disagree": 0}, "mean_difference": -0.2, "mean_absolute_difference_as_percent_of_the_mean_size": 67.4, "mean_absolute_difference_in_changes_between_members_as_percent_of_their_mean_size": 20.6}, "PBEsol against r²SCAN+rVV10": {"on_each_member's_sign": {"agree": 2, "disagree": 0, "too_close_to_tell": 1}, "on_each_pair's_order": {"agree": 3, "disagree": 0}, "mean_difference": 0.0633, "mean_absolute_difference_as_percent_of_the_mean_size": 21.3, "mean_absolute_difference_in_changes_between_members_as_percent_of_their_mean_size": 5.9}}}]}